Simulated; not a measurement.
{"film": "amorphous In–Zn oxide (In:Zn = 2:1)", "defect": "an oxygen vacancy", "series": "Oxygen vacancies in amorphous In–Zn oxide (In:Zn = 2:1), from site to site", "method": "Plane-wave PAW DFT in our DFT code, at the one k-point (¼, ¼, ¼) and at the film's own fixed lattice. r²SCAN found the structures, with the middle of a smooth cutoff at 330 eV in the searches and then at 540 eV. HSE06, DD-PBE0 and HISS are single points at those structures, at 510 eV. DD-PBE0 has 1/ε∞ = 0.246 of exact exchange, by the film's calculated ε∞, and HISS is a double range-separated hybrid. An even number of electrons was relaxed without spin, and then tested for a lower magnetic state in r²SCAN, but in the hybrids only at saddles with a narrow gap. \"HSE06, relaxed\" is no single point, but has each structure converged again in HSE06. At each charge DFT relaxed starting structures about the site, and for a full shell that stayed there a learned potential proposed more. The lowest form at the site was taken, which needn't be the lowest in the cell. Where hops were searched, it then settled, step by step, into any lower minimum that it reaches with its electrons kept, either over less than 0.2 eV or, if that minimum is no hop away, by a way no higher than its lowest hop. Values are for the settled form unless they say otherwise. A vacancy lies at that O site of the perfect film which is left over when all O are matched to those by the least movement, so it can move while trapped electrons stay on some of the same metals. An ionised one often settles at another site, and its main level then includes that move. Annealing, which wasn't done, would let an ionised one find lower sites and the glass close up further about it, and so raise its levels. A hop moves an O or H by over 1.5 Å to another site, or changes what an H is bonded to. It keeps any trapped electrons at every minimum and saddle on its way, and in r²SCAN has a barrier back of at least 0.15 eV. Its barrier is r²SCAN's highest saddle over the start, with no zero-point energy or correction for images. Where it has several, those within 0.1 eV of that one were tested too, and some lower ones, as where its prefactor is large. Its rate adds the waiting time over any of them that lengthens the wait by a quarter or more in some method. An untested one may still be the slowest. A rate is along that one way, and counts no time in any minimum but the start. A hop's end may fall further. A single hop may be undone, so these aren't the activation energies of diffusion. Climbing-image nudged elastic bands (NEBs) ran towards the likeliest neighbouring minima. A saddle was sought at each hump, and any that converged was relaxed down both sides, until saddles, or NEBs with no hump, joined the two ends, or a few rounds had run. The lowest hops found are given, with each sort of end in turn. Rates are from harmonic transition-state theory with quantum modes and no thermal expansion, times Skodje and Truhlar's tunnelling factor for a parabolic barrier. A prefactor is one saddle's rate divided by exp(−barrier/kT), so it includes the zero-point energy, which the barrier leaves out. Every method's rate has r²SCAN's prefactor, in which any other mode within 15 cm⁻¹ of zero counts as 15. The modes are the whole cell's, at the lower cutoff. Structures and charges are r²SCAN's. In, Ga and Zn count as bonded to O within 2.65, 2.35 and 2.5 Å, and to H within 2.45, 2.2 and 2.25. A bond to O is broken or made if it passes that by 0.15 Å on both sides. Coordinates are in Å from the O, the vacant site, the H or the middle of two H.", "film's_making": "The film is modelled by 8 cubic, periodic and stoichiometric cells of 168 atoms, with no surface and no hydrogen of their own. A learned potential cooled each from a melt, at 30 K/ps from 1,900 to 700 K, at no pressure. Most compositions were cooled more slowly, but those like this one then tend to crystallise. r²SCAN relaxed the cells to zero pressure, though a cube keeps a shear stress of about 1 GPa, and aged them: it put a vacancy (neutral, and +2) or a proton at each O, or a hydride beside each metal atom, relaxed, undid that and relaxed again, and kept any form that was over 0.04 eV lower with no O–O or metal–metal bond. A wider search can still find lower ones. A sputtered or ALD film isn't made so, and its structure may differ.", "known_errors": "At 34 sites r²SCAN's search was repeated with twice the effort and another seed. Of their 50 lowest barriers, 37 stayed within 0.05 eV. The rest moved by a median of 24%, and three several-fold, mostly as the defect began in another form. At the full cutoff and with opposite finite differences, 12 hops' r²SCAN prefactors moved by 0.08 of a decade (root mean square; 20%), but the harmonic approximation itself wasn't tested. Converged again in cells eight times as large, in r²SCAN at the lower cutoff, 61 barriers moved by 0.10 eV (root mean square; 12% of their mean), and most where the defect rearranges the film widely. Nine more had saddles whose filled level lay over r²SCAN's conduction edge or within 0.3 eV of it, and at least four of those ionised. Even with their electrons kept at the defect, the nine fell by 25% on average (17% in HSE06 at those structures), and two by over 75%. At the same structures, 31 r²SCAN barriers differed in VASP by 0.05 eV (root mean square; 6%). Against the RPA at the same structures, 36 barriers of defects with H were on average 12% lower in r²SCAN, and 7 to 8% in HSE06 and DD-PBE0, while HISS's scattered by 12%. For 24 of bare vacancies, the root mean square difference was 5% in HSE06 and DD-PBE0, 10% in r²SCAN and 14% in HISS. ", "lab_check": "We found no measured barrier or rate that is known to be this defect's, so these values are unchecked. Models of films' anneals and transistors' drift that were built on like calculations have missed their tests against measurements.", "cell": {"atoms": "In48 Zn24 O96", "side_Å": 13.01, "film's_density_g/cm³": 6.48}, "site": "cell 7, site 115 (In2Zn), an O that was chosen at random, apart from its cell's others, but its defect then led to a lower form of the cell, in which it needn't be a typical one", "charges": [{"charge": "+2", "start": {"vacant_O_site_in_the_perfect_film": {"its_metals_(and_how_many_O_each_has)": "Zn at 1.96 Å (4 O), In at 2.18 Å (6 O), In at 2.27 Å (5 O)", "Bader_charge_e": -1.29, "electron's_potential_energy_over_the_mean_at_O_eV": 0.26}}, "search": "14 relaxations at neighbouring places, 22 NEBs and 33 saddles, after pooling with another search in this cell", "hops": [{"hop": "the vacancy moves", "saddles_on_the_way": 5, "at_the_highest": "a rearrangement on the way", "film's_change": {"furthest_move": "Zn by 2.17 Å", "move_over_0.5_Å": "3 Zn, 14 O and 2 In", "bonds_broken": "6 In–O and 4 Zn–O", "bonds_made": "11 In–O and 7 Zn–O"}, "saddle": {"its_unstable_mode_moves_most": "O", "moving_O's_metals": "Zn at 1.98 Å (4 O), In at 2.02 Å (5 O), In at 2.16 Å (5 O)", "atoms_within_3.5_Å_of_the_moving_O_xyz": "O 0.00 0.00 0.00; Zn -1.91 0.29 0.43; In 1.84 0.82 0.12; In 0.03 -1.36 -1.68; O -2.17 -1.23 -0.84; O 2.11 -1.00 -1.57; In -0.93 1.92 -1.98; O -2.25 1.95 -0.45; O -1.93 0.66 2.30; In -0.44 -0.76 3.02; O 0.56 0.96 -3.16; O 1.90 2.51 1.44", "imaginary_wavenumber_cm⁻¹": 111}, "end": {"metals_about_the_emptied_site": "In4"}, "end_over_the_start_eV": {"r²SCAN": 0.14, "HSE06": 0.45, "DD-PBE0": 0.44, "HISS": 0.87, "HSE06, relaxed": 0.44}, "barrier's_range_across_methods": {"eV": 0.73, "percent_of_their_mean": 101}, "zero-point_change_eV": -0.15, "other_saddles_that_slow_it": [{"over_r²SCAN's_highest_eV": {"r²SCAN": -0.02, "HSE06": -0.04, "DD-PBE0": -0.04, "HISS": -0.07}, "imaginary_wavenumber_cm⁻¹": 46, "zero-point_change_eV": -0.13, "prefactor_THz": {"100 °C": 27.0, "250 °C": 15.0, "400 °C": 12.0}}, {"over_r²SCAN's_highest_eV": {"r²SCAN": -0.06, "HSE06": 0.0, "DD-PBE0": 0.0, "HISS": 0.07}, "imaginary_wavenumber_cm⁻¹": 97, "zero-point_change_eV": -0.17, "prefactor_THz": {"100 °C": 560.0, "250 °C": 270.0, "400 °C": 190.0}}], "rates": {"100 °C": {"prefactor_THz": 110.0, "log10_of_the_rate_per_second": {"r²SCAN": 8.1, "HSE06": 4.3, "DD-PBE0": 4.3, "HISS": -1.7, "HSE06, relaxed": 3.9}, "range_in_decades": 9.9}, "250 °C": {"prefactor_THz": 57.0, "log10_of_the_rate_per_second": {"r²SCAN": 9.4, "HSE06": 6.6, "DD-PBE0": 6.6, "HISS": 2.4, "HSE06, relaxed": 6.4}, "range_in_decades": 6.9}, "400 °C": {"prefactor_THz": 43.0, "log10_of_the_rate_per_second": {"r²SCAN": 10.1, "HSE06": 7.9, "DD-PBE0": 8.0, "HISS": 4.7, "HSE06, relaxed": 7.8}, "range_in_decades": 5.4}}, "notes": ["Its rates count the other saddles given too, while the barrier and the prefactor beside them are those of r²SCAN's highest alone. A height over it is from single points at both saddles, as the search left them, with spin tested only at a narrow gap. Relaxed HSE06 takes HSE06's."]}, {"hop": "the vacancy moves", "saddles_on_the_way": 3, "film's_change": {"furthest_move": "O by 1.95 Å", "move_over_0.5_Å": "6 O, 2 In and 4 Zn", "bonds_broken": "6 In–O and 4 Zn–O", "bonds_made": "9 In–O and 6 Zn–O"}, "saddle": {"its_unstable_mode_moves_most": "O", "moving_O's_metals": "In at 2.07 Å (5 O), In at 2.14 Å (5 O), In at 2.45 Å (6 O)", "atoms_within_3.5_Å_of_the_moving_O_xyz": "O 0.00 0.00 0.00; In -0.16 1.02 1.79; In -1.54 -0.92 -1.17; In 1.23 -1.91 0.92; O 2.44 -1.06 -0.55; In 2.45 0.95 -0.77; In -0.66 2.33 -1.28; O 1.45 -0.35 2.39; O -1.32 0.66 -2.54; O 0.07 -1.78 -2.34; O -0.81 2.79 0.77; O -2.84 -1.04 0.41; O 1.23 1.79 -2.19; Zn 0.59 0.03 -3.09; O -2.16 1.00 2.48", "imaginary_wavenumber_cm⁻¹": 89}, "end": {"metals_about_the_emptied_site": "In3Zn"}, "end_over_the_start_eV": {"r²SCAN": 0.37, "HSE06": 0.67, "DD-PBE0": 0.66, "HISS": 1.08, "HSE06, relaxed": 0.68}, "barrier's_range_across_methods": {"eV": 0.87, "percent_of_their_mean": 89}, "zero-point_change_eV": -0.17, "other_saddles_that_slow_it": [{"over_r²SCAN's_highest_eV": {"r²SCAN": -0.08, "HSE06": -0.19, "DD-PBE0": -0.19, "HISS": -0.34}, "imaginary_wavenumber_cm⁻¹": 87, "zero-point_change_eV": -0.12, "prefactor_THz": {"100 °C": 160.0, "250 °C": 94.0, "400 °C": 76.0}}], "rates": {"100 °C": {"prefactor_THz": 3500.0, "log10_of_the_rate_per_second": {"r²SCAN": 7.0, "HSE06": 2.6, "DD-PBE0": 2.8, "HISS": -4.2, "HSE06, relaxed": 3.3}, "range_in_decades": 11.2}, "250 °C": {"prefactor_THz": 1700.0, "log10_of_the_rate_per_second": {"r²SCAN": 8.8, "HSE06": 6.0, "DD-PBE0": 6.0, "HISS": 1.1, "HSE06, relaxed": 6.4}, "range_in_decades": 7.7}, "400 °C": {"prefactor_THz": 1300.0, "log10_of_the_rate_per_second": {"r²SCAN": 9.9, "HSE06": 7.8, "DD-PBE0": 7.8, "HISS": 4.1, "HSE06, relaxed": 8.1}, "range_in_decades": 5.8}}, "notes": ["Its prefactor is unusually large, as the modes are much softer at the saddle. The harmonic rate may be too high.", "Its rates count the other saddle given too, while the barrier and the prefactor beside them are those of r²SCAN's highest alone. A height over it is from single points at both saddles, as the search left them, with spin tested only at a narrow gap. Relaxed HSE06 takes HSE06's."]}, {"hop": "the vacancy moves", "saddles_on_the_way": 1, "film's_change": {"furthest_move": "O by 2.51 Å", "move_over_0.5_Å": "5 O and 1 In", "bonds_broken": "4 In–O and 2 Zn–O", "bonds_made": "2 In–O and 4 Zn–O"}, "saddle": {"its_unstable_mode_moves_most": "O", "moving_O's_metals": "In at 2.04 Å (5 O), In at 2.08 Å (5 O), In at 2.21 Å (6 O)", "atoms_within_3.5_Å_of_the_moving_O_xyz": "O 0.00 0.00 0.00; In -1.16 1.61 -0.49; In -1.30 -1.61 -0.23; In 1.80 -0.98 0.84; O 0.84 -2.51 -0.32; O 2.58 0.00 -0.99; O 0.78 2.67 -0.11; O -2.55 -0.10 -1.20; O -1.81 -1.39 1.74; Zn 1.66 -1.32 -2.06; Zn -1.39 0.51 2.56; Zn 1.28 2.18 1.73; O 2.13 0.55 2.21; O -1.91 2.08 1.39; Zn 2.52 1.98 -1.00", "imaginary_wavenumber_cm⁻¹": 84}, "end": {"metals_about_the_emptied_site": "In3"}, "end_over_the_start_eV": {"r²SCAN": 0.13, "HSE06": 0.23, "DD-PBE0": 0.23, "HISS": 0.41, "HSE06, relaxed": 0.23}, "barrier's_range_across_methods": {"eV": 0.39, "percent_of_their_mean": 46}, "zero-point_change_eV": -0.08, "rates": {"100 °C": {"prefactor_THz": 72.0, "log10_of_the_rate_per_second": {"r²SCAN": 4.7, "HSE06": 2.7, "DD-PBE0": 2.8, "HISS": -0.6, "HSE06, relaxed": 2.8}, "range_in_decades": 5.3}, "250 °C": {"prefactor_THz": 52.0, "log10_of_the_rate_per_second": {"r²SCAN": 7.2, "HSE06": 5.8, "DD-PBE0": 5.8, "HISS": 3.4, "HSE06, relaxed": 5.8}, "range_in_decades": 3.7}, "400 °C": {"prefactor_THz": 46.0, "log10_of_the_rate_per_second": {"r²SCAN": 8.6, "HSE06": 7.5, "DD-PBE0": 7.5, "HISS": 5.7, "HSE06, relaxed": 7.5}, "range_in_decades": 2.9}}}, {"hop": "the vacancy moves", "saddles_on_the_way": 1, "film's_change": {"furthest_move": "O by 3.23 Å", "move_over_0.5_Å": "3 O, 2 Zn and 1 In", "bonds_broken": "4 In–O and 1 Zn–O", "bonds_made": "4 In–O and 3 Zn–O"}, "saddle": {"its_unstable_mode_moves_most": "O", "moving_O's_metals": "Zn at 1.86 Å (4 O), In at 2.13 Å (5 O), In at 2.38 Å (6 O), In at 2.46 Å (6 O)", "atoms_within_3.5_Å_of_the_moving_O_xyz": "O 0.00 0.00 0.00; Zn 1.39 -0.14 -1.23; In -1.72 -0.79 0.97; In 1.52 0.02 1.84; O -0.60 0.74 2.25; In -1.05 2.12 0.68; O 2.49 0.92 0.12; O -2.78 0.75 0.01; O 1.25 -2.08 -1.87; O -1.86 -2.57 -0.10; Zn -0.21 -3.03 -1.18", "imaginary_wavenumber_cm⁻¹": 99}, "end": {"metals_about_the_emptied_site": "In3"}, "end_over_the_start_eV": {"r²SCAN": -0.05, "HSE06": 0.14, "DD-PBE0": 0.13, "HISS": 0.42, "HSE06, relaxed": 0.14}, "barrier's_range_across_methods": {"eV": 0.23, "percent_of_their_mean": 26}, "zero-point_change_eV": -0.02, "rates": {"100 °C": {"prefactor_THz": 5.5, "log10_of_the_rate_per_second": {"r²SCAN": 2.2, "HSE06": 0.9, "DD-PBE0": 0.9, "HISS": -1.0, "HSE06, relaxed": 0.8}, "range_in_decades": 3.2}, "250 °C": {"prefactor_THz": 5.2, "log10_of_the_rate_per_second": {"r²SCAN": 5.2, "HSE06": 4.3, "DD-PBE0": 4.3, "HISS": 2.9, "HSE06, relaxed": 4.2}, "range_in_decades": 2.3}, "400 °C": {"prefactor_THz": 5.1, "log10_of_the_rate_per_second": {"r²SCAN": 6.9, "HSE06": 6.1, "DD-PBE0": 6.1, "HISS": 5.1, "HSE06, relaxed": 6.1}, "range_in_decades": 1.7}}}], "notes": ["The search also has a saddle that r²SCAN converged from a structure to which HSE06 had carried a higher one."]}], "note_on_the_runs": "A run of rough relaxations has up to four, with the time of all and the steps of the longest.", "run_times": ["rough r²SCAN relaxations of a search, in our DFT code, 4 runs (167 atoms): 110 to 468 s each on 8 vCPUs (AMD EPYC, Intel Xeon).", "rough r²SCAN bands, with their saddles and descents, in our DFT code, 22 runs (167 atoms): 288 to 1,607 s each on 8 vCPUs (AMD EPYC, Intel Xeon).", "r²SCAN saddle search and single point, in our DFT code, 6 runs (167 atoms): 221 to 459 s each on 8 vCPUs (AMD EPYC, AMD EPYC 9755).", "HSE06 saddle search and single point, in our DFT code, 3 runs (167 atoms): 42 to 69 s each on one H200.", "a rough r²SCAN saddle and its descents, in our DFT code, 6 runs (167 atoms): 270 to 587 s each on 4 vCPUs (AMD EPYC, AMD EPYC 9755).", "single points in HSE06, DD-PBE0, HISS, with the search for lower states, in our DFT code, 4 runs (167 atoms): 37 to 38 s each on one H100.", "HSE06 saddle search and single point, in our DFT code, 3 runs (167 atoms): 27 to 29 s each on one H100.", "r²SCAN relaxation and single point, in our DFT code, 4 runs (167 atoms): 241 to 280 s each on 8 vCPUs (AMD EPYC, AMD EPYC 9755).", "HSE06 relaxation and single point, in our DFT code (167 atoms): 21 s on one H100.", "the whole cell's rough r²SCAN force constants, by finite differences, in our DFT code, 2 runs (167 atoms): 161 to 207 s each on one H200.", "the whole cell's rough r²SCAN force constants, by finite differences, in our DFT code, 7 runs (167 atoms): 163 to 268 s each on one H100.", "single points in HSE06, DD-PBE0, HISS, with the search for lower states, in our DFT code, 4 runs (167 atoms): 37 to 52 s each on one H200.", "HSE06 relaxation and single point, in our DFT code, 3 runs (167 atoms): 24 to 29 s each on one H200.", "single points in r²SCAN, HSE06, DD-PBE0, HISS, with the search for lower states, in our DFT code, 6 runs (167 atoms): 39 to 60 s each on one H100."]}